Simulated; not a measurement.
{"property": "ideal shear strength", "host": "TiSi2", "host_structure": "C49", "load": "shear on (0 1 0) along [1 0 0]", "series": ["Ideal strengths of C49 TiSi2", "The ideal strength of C49 crystals in shear on (0 1 0) along [1 0 0]"], "definition": "The crystal's (0 1 0) planes, whose normal is z, are sheared evenly towards [1 0 0], which is x, with its atoms and the other five stresses relaxed. The ideal strength is the first peak of the true stress against the engineering strain, along a path that keeps the cell's periodicity and the symmetry that the load leaves. It is an upper bound for a crystal with no defects, and real ones usually fail far below it.", "method": "r²SCAN, PBEsol and RPBE each relaxed the crystal and followed its own path, in VASP 6.6.1 (a patched build), in a cell of 6 atoms with 1,280 k-points and Methfessel–Paxton smearing of 0.2 eV. All values are from plane waves to 600 eV and the PAW datasets Ti_sv_GW and Si. Stresses were corrected for the basis's Pulay stress. An optimiser of ours relaxed whatever the load's symmetry leaves free, until what was left should change the stress by about 1% or 0.02 GPa, though a point, even the peak, can be some 6% high where the crystal is about to give way. The highest point was then nudged, within that symmetry, and relaxed again more tightly. A fall of under 2% or 0.12 GPa isn't counted as a peak. The peak is the highest calculated point, so its strain can be off by half a step, and its stress can be about 2% low. The runs had no spin, and at the highest stress a start from parallel moments found no lower state. r²SCAN's path was tested near its highest stress, and further back if it was unstable there. The test took the phonons by finite displacements (Phonopy), at the 4 wavevectors of a supercell of 24 atoms with 128 k-points, and long waves in every direction from the elastic constants under that stress. It misses instabilities at other wavevectors, and any that has healed by that strain. Wavevectors are in the conventional cell's reciprocal vectors. There is no spin–orbit coupling, zero-point motion or temperature.", "known_errors": "On the cases calculated so far, the main method missed its check against published measurements, most of them taken from abstracts or at second hand: a crystal's lowest limit in shear differed from the stress at an indenter's first pop-in by 38% (1.9 GPa) at the median of 22 crystals, and was the higher in 12, and the order was right in 83% of the pairs whose measurements differ by over 30%. In a sample of cases, a finer k-mesh with less smearing moved most peaks by under 1%, but several metals' by up to 7%. Where a curve pauses, the mesh can also decide whether that pause counts as the first peak, and so change the value severalfold. Single points in a second code, our DFT code, on the same structures gave most peak stresses within 2%, and all over 1 GPa within 6%. A metal's first slope is less certain than its peak. ", "peak_stress_GPa": {"r2SCAN": 17.1, "PBEsol": 17.3, "RPBE": 14.8}, "agreement": "The methods span 2.5 GPa, or 15% of their mean size.", "strain_at_the_peak_percent": {"r2SCAN": 21.0, "PBEsol": 22.8, "RPBE": 21.0}, "how_the_path_ends": {"r2SCAN, PBEsol and RPBE": "The stress passes through a smooth peak."}, "earlier_instability": "In r²SCAN the path becomes unstable at about 19.8% strain and 16.8 GPa, which is 98% of its highest stress, by a long elastic wave that runs along about (-1, 0, 0.1) in x, y and z and moves the atoms along (0.5, 0, 0.9). Beyond that the crystal would leave this path. It may fail there, or turn into a less symmetric form that carries more, which wasn't followed.", "peak_stress_over_modulus_under_this_load_r2SCAN": 0.142, "unstrained_crystal": {"space_group": "Cmcm (63)", "conventional_cell_to_which_the_indices_refer": {"r2SCAN": {"a_ang": 3.526, "b_ang": 13.524, "c_ang": 3.565}, "PBEsol": {"a_ang": 3.516, "b_ang": 13.351, "c_ang": 3.559}, "RPBE": {"a_ang": 3.567, "b_ang": 13.657, "c_ang": 3.597}}, "modulus_under_this_load_from_the_elastic_constants_r2SCAN_GPa": 120, "the_same_from_a_parabola_through_the_path's_first_three_points_r2SCAN_GPa": 121, "structure_r2SCAN": {"cell_ang": [[1.763, 0.0, -6.762], [1.763, 0.0, 6.762], [0.0, -3.565, 0.0]], "atoms_ang": ["Ti 1.763 -0.891 -5.366", "Ti 1.763 -2.674 5.366", "Si 1.763 -0.891 3.385", "Si 1.763 -2.674 -3.385", "Si 1.763 -0.891 -0.787", "Si 1.763 -2.674 0.787"]}}, "path_r2SCAN": {"columns": ["strain_percent", "stress_GPa", "energy_meV_per_atom", "volume_change_percent", "strain_along_z_percent", "the_Ti–Si_bond_that_stretches_most_ang"], "rows": ["0.0 | 0.0 | 0.0 | 0.0 | 0.0 | 2.658", "1.4 | 1.68 | 1.0 | 0.0 | 0.0 | 2.676", "3.5 | 4.17 | 6.5 | 0.2 | 0.1 | 2.705", "7.0 | 8.11 | 25.6 | 0.6 | 0.6 | 2.758", "10.5 | 11.6 | 56.1 | 1.4 | 1.3 | 2.817", "14.0 | 14.3 | 96.1 | 2.5 | 2.3 | 2.883", "17.5 | 16.3 | 143.1 | 3.7 | 3.5 | 2.957", "21.0 | 17.1 | 193.6 | 4.9 | 4.6 | 3.087", "22.8 | 16.9 | 219.1 | 5.5 | 5.2 | 3.19", "24.5 | 14.1 | 242.4 | 6.0 | 5.3 | 3.433"]}, "tests_of_stability_r2SCAN": {"columns": ["strain_percent", "lowest_phonon", "stiffness_of_the_softest_long_wave_GPa"], "rows": ["14.0 | 4.26 THz at Γ | 51.1", "17.5 | 3.40 THz at Γ | 34.5", "21.0 | 2.13 THz at Γ | -17.0"]}, "path_PBEsol_strain_percent_and_stress_GPa": "0.0 0.0; 1.4 1.7; 3.5 4.22; 7.0 8.21; 10.5 11.7; 14.0 14.5; 17.5 16.0; 21.0 17.1; 22.8 17.3; 23.6 17.1; 24.5 15.8", "path_RPBE_strain_percent_and_stress_GPa": "0.0 0.0; 1.4 1.49; 3.5 3.68; 7.0 7.16; 10.5 10.2; 14.0 12.6; 17.5 14.0; 21.0 14.8; 22.8 14.8; 23.6 14.7; 24.5 12.7", "at_the_highest_stress_r2SCAN": {"space_group": "P2_1/m (11)", "stresses_xx_yy_zz_yz_xz_xy_GPa_tension_positive": [-0.02, -0.02, 0.02, 0.0, 17.1, 0.0], "bonds_in_the_cell_with_their_lengths_unstrained_and_here_ang": ["2 Ti–Si: 2.66 to 3.09", "2 Ti–Si: 2.81 to 3.22", "4 Ti–Si: 2.58 to 2.65", "2 Si–Si: 2.38 to 2.42", "4 Ti–Si: 2.66 to 2.70", "2 Si–Si: 2.51 to 2.54", "2 Si–Si: 2.51 to 2.49", "4 Ti–Si: 2.58 to 2.55", "2 Ti–Si: 2.66 to 2.51", "2 Ti–Si: 2.81 to 2.62"], "structure": {"cell_ang": [[0.373, 0.0, -7.076], [3.213, 0.0, 7.076], [0.0, -3.515, 0.0]], "atoms_ang": ["Ti 0.653 -0.879 -5.603", "Ti 2.932 -2.636 5.603", "Si 2.521 -0.879 3.597", "Si 1.065 -2.636 -3.597", "Si 1.584 -0.879 -0.803", "Si 2.001 -2.636 0.803"]}}, "run_times": ["r²SCAN relaxation of the crystal, in VASP (6 atoms): 825 s on 32 vCPUs (AMD EPYC).", "r²SCAN relaxations along the path, in VASP, 3 runs (6 atoms): 366 to 1,880 s each on 32 vCPUs (AMD EPYC, Intel Xeon).", "r²SCAN single point at the peak, and a trial of moments, in VASP (6 atoms): 459 s on 32 vCPUs (AMD EPYC).", "r²SCAN phonons and stiffness of the unstrained crystal, in VASP (36 atoms): 14,177 s on 32 vCPUs (AMD EPYC).", "r²SCAN phonons and stiffness of the strained crystal, in VASP, 3 runs (24 atoms): 5,216 to 7,376 s each on 32 vCPUs (AMD EPYC).", "PBEsol relaxation of the crystal, in VASP (6 atoms): 155 s on 32 vCPUs (AMD EPYC).", "PBEsol relaxations along the path, in VASP (6 atoms): 1,024 s on 32 vCPUs (AMD EPYC).", "RPBE relaxation of the crystal, in VASP (6 atoms): 186 s on 32 vCPUs (Intel Xeon).", "RPBE relaxations along the path, in VASP, 2 runs (6 atoms): 290 to 1,232 s each on 32 vCPUs (AMD EPYC, Intel Xeon)."]}